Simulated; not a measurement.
{"title": "Ordered monolayers of R–COOH (R = octyl) on bare ZrN(100)", "method": "Plane-wave PAW DFT in VASP 6.6.1, at 0 K with no vibrations. rev-vdW-DF2 relaxed the structures, and r²SCAN+rVV10, optB88-vdW and BEEF-vdW are single points on those. The three vdW-DFs use VASP's recommended PAW datasets at 500 eV, and r²SCAN+rVV10 harder ones at 600 eV. The single points have real-space projectors, a dipole correction and on a metal a finer mesh of k-points than the relaxations. Smearing is Gaussian, of 0.15 eV on a metal and otherwise 0.03, and energies are extrapolated to none. At each density, rigid molecules with extended chains were packed from random starts, the learned potential PET-MAD-S with D3 relaxed and varied the best of those, and DFT relaxed the lowest few. The free molecule is the lowest of up to four conformers, with its chain extended.", "known_errors": "This kind of calculation missed our marks against measured monolayers, each of which was compared at its measured density, or else at the one with the lowest energy per molecule. For 33 layers the change of work function was off by 0.5 to 0.6 eV (69 to 87%, by the functional), mostly too negative, which is about as poor as guessing one value. Only 8 of those were measured from a clean face, and there rev-vdW-DF2 was off by 0.4 eV (56%). The tilts of 22 were off by 23° (109%), mostly too large. The thicknesses of 13 were off by 18%, and the densities of 18 by 19%, both mostly too small. The energies are unchecked. A second, harder search of 55 random layers found a packing over 0.1 eV lower for 3 of them, by up to 0.3 eV (16%). It moved their changes of work function, which depend strongly on the packing, by about 0.14 eV (12%) on average, and by up to 1.6 eV. Finer k-points moved 16 layers' energies by at most 0.02 eV (0.3% on average). The layer is a perfect crystal with at most three molecules in its cell, on a flat face. So small a cell can space the heads unevenly, which overstates a layer's crowding. A real layer has disordered chains, domains and pinholes, and may rebuild the face, as thiolates do on Cu, Ag and Au by binding adatoms. The search started from the stated form of the head, with acidic protons free to move, so another form may be lower. No barrier to forming the layer, or to its falling apart, was calculated. The energies leave out the entropy that a gas loses on binding, and any solvent, so they don't by themselves say which density forms. ", "face": {"name": "bare ZrN(100)", "made": "The slab was cut from the bulk crystal, with 4 atomic layers. The lowest 2 are held at the bulk's places. It keeps the lattice constants of r²SCAN+rVV10, and was relaxed again in each layer's own cell.", "known_error": "This slab is thin: with four more planes, one layer's change of work function went from 0.13 to 0.28 eV, and the energy moved by at most 0.05 eV (4%)."}, "molecule": {"formula": "C₉H₁₈O₂", "smiles": "OC(=O)CCCCCCCC", "R": "octyl"}, "equation": "R–COOH → RCOO* + ½ H₂", "notation": "* marks what is on the face, and a negative energy is downhill from the clean face and the gas. A tilt is from the face's normal, and the thickness runs from the clean face's highest atom to each molecule's highest, both other than H, and is averaged over the cell's molecules. The change of work function is that of the vacuum level over the face, against that under the slab.", "layers": [{"molecules_per_nm²": 4.77, "area_per_molecule_Å²": 21.0, "molecules_in_the_cell": 1, "k_points": "9×9", "energy_of_the_equation_per_molecule_eV": {"rev-vdW-DF2": -3.5, "r²SCAN+rVV10": -3.77, "optB88-vdW": -3.98, "BEEF-vdW": -3.26}, "energy_per_area_in_rev-vdW-DF2_eV_per_nm²": -16.7, "change_of_work_function_eV": {"rev-vdW-DF2": 0.14, "r²SCAN+rVV10": 0.25, "optB88-vdW": 0.2, "BEEF-vdW": 0.26}, "work_function_of_the_clean_slab_eV": {"rev-vdW-DF2": 2.73, "r²SCAN+rVV10": 2.28, "optB88-vdW": 2.71, "BEEF-vdW": 2.71}, "tilt_of_each_tail_degrees": [30], "thickness_Å": 11.7, "gauche_bonds_within_the_cell's_tails": 0, "each_molecule's_bonds_to_the_face_Å": ["O–Zr 2.19, O–Zr 2.21"], "packings_relaxed_with_the_potential": 62, "DFT's_other_packings_above_it_eV_per_molecule": [0.0, 0.0]}, {"molecules_per_nm²": 3.82, "area_per_molecule_Å²": 26.2, "molecules_in_the_cell": 2, "k_points": "6×6", "energy_of_the_equation_per_molecule_eV": {"rev-vdW-DF2": -3.5, "r²SCAN+rVV10": -3.75, "optB88-vdW": -3.96, "BEEF-vdW": -3.33}, "energy_per_area_in_rev-vdW-DF2_eV_per_nm²": -13.4, "change_of_work_function_eV": {"rev-vdW-DF2": 0.14, "r²SCAN+rVV10": 0.24, "optB88-vdW": 0.2, "BEEF-vdW": 0.24}, "work_function_of_the_clean_slab_eV": {"rev-vdW-DF2": 2.73, "r²SCAN+rVV10": 2.28, "optB88-vdW": 2.7, "BEEF-vdW": 2.7}, "tilt_of_each_tail_degrees": [47, 48], "thickness_Å": 9.9, "gauche_bonds_within_the_cell's_tails": 0, "each_molecule's_bonds_to_the_face_Å": ["O–Zr 2.21, O–Zr 2.22", "O–Zr 2.18, O–Zr 2.25"], "packings_relaxed_with_the_potential": 80, "DFT's_other_packings_above_it_eV_per_molecule": [0.03, 0.08]}, {"molecules_per_nm²": 3.18, "area_per_molecule_Å²": 31.4, "molecules_in_the_cell": 1, "k_points": "6×10", "energy_of_the_equation_per_molecule_eV": {"rev-vdW-DF2": -3.47, "r²SCAN+rVV10": -3.72, "optB88-vdW": -3.9, "BEEF-vdW": -3.33}, "energy_per_area_in_rev-vdW-DF2_eV_per_nm²": -11.0, "change_of_work_function_eV": {"rev-vdW-DF2": 0.08, "r²SCAN+rVV10": 0.17, "optB88-vdW": 0.13, "BEEF-vdW": 0.16}, "work_function_of_the_clean_slab_eV": {"rev-vdW-DF2": 2.73, "r²SCAN+rVV10": 2.28, "optB88-vdW": 2.7, "BEEF-vdW": 2.7}, "tilt_of_each_tail_degrees": [54], "thickness_Å": 9.0, "gauche_bonds_within_the_cell's_tails": 0, "each_molecule's_bonds_to_the_face_Å": ["O–Zr 2.21, O–Zr 2.22"], "packings_relaxed_with_the_potential": 70, "DFT's_other_packings_above_it_eV_per_molecule": [0.04, 0.06]}], "between_the_densities": {"molecules_per_nm²_with_the_lowest_energy_per_molecule": {"rev-vdW-DF2": 4.77, "r²SCAN+rVV10": 4.77, "optB88-vdW": 4.77, "BEEF-vdW": 3.82}, "one_density_is_within_0.05_eV_of_the_lowest_in_every_method": true, "energy_of_each_added_molecule_eV": {"from 3.18 to 3.82 per nm²": {"rev-vdW-DF2": -3.7, "r²SCAN+rVV10": -3.9, "optB88-vdW": -4.2, "BEEF-vdW": -3.3}, "from 3.82 to 4.77 per nm²": {"rev-vdW-DF2": -3.5, "r²SCAN+rVV10": -3.8, "optB88-vdW": -4.1, "BEEF-vdW": -3.0}}, "note": "An added molecule's energy is a small difference between two layers, which magnifies their errors several times."}, "structure_of_one_layer": {"molecules_per_nm²": 4.77, "cell_Å": [[4.488, 0.898, 0.0], [-0.898, 4.488, 0.0], [0.0, 0.0, 36.0]], "atoms_Å": ["Zr -0.45 2.24 1.00 held", "N 1.80 2.69 1.00 held", "Zr 1.80 2.69 3.29 held", "N -0.45 2.24 3.29 held", "Zr -0.45 2.24 5.57", "N 1.80 2.69 5.65", "Zr 1.80 2.69 7.92", "N 2.22 0.47 7.84", "Zr 2.24 0.45 1.00 held", "N 0.00 0.00 1.00 held", "Zr 0.00 0.00 3.29 held", "N 2.24 0.45 3.29 held", "Zr 2.24 0.45 5.58", "N -0.00 -0.00 5.65", "Zr 0.00 -0.00 7.92", "N -0.42 2.23 7.83", "O 3.23 5.04 10.07", "C 2.41 4.22 10.61", "O 1.99 3.15 10.05", "C 1.81 4.56 11.95", "C 2.58 5.53 12.84", "C 1.79 5.86 14.10", "C 2.50 6.79 15.08", "C 1.65 7.10 16.32", "C 2.34 8.00 17.34", "C 1.47 8.29 18.56", "C 2.16 9.18 19.60", "H 0.82 5.00 11.69", "H 1.59 3.61 12.48", "H 3.56 5.09 13.12", "H 2.81 6.45 12.27", "H 1.53 4.92 14.63", "H 0.82 6.31 13.81", "H 2.77 7.74 14.57", "H 3.46 6.34 15.39", "H 0.70 7.57 16.00", "H 1.37 6.15 16.81", "H 3.29 7.54 17.66", "H 2.63 8.96 16.86", "H 0.53 8.77 18.23", "H 1.17 7.33 19.03", "H 2.45 10.15 19.17", "H 3.07 8.70 19.99", "H 1.50 9.38 20.46"]}, "run_times": ["rev-vdW-DF2 relaxation of a molecule in VASP, with the learned potential PET-MAD-S choosing the steps, 2 runs (29 atoms): 282 to 550 s each on 32 vCPUs (AMD EPYC, Intel Xeon).", "single points of a molecule in VASP, in rev-vdW-DF2, optB88-vdW, BEEF-vdW (29 atoms): 417 s on 32 vCPUs (AMD EPYC).", "single points of a molecule in VASP, in r²SCAN+rVV10 (29 atoms): 352 s on 32 vCPUs (AMD EPYC).", "rev-vdW-DF2 relaxation of a molecule in VASP, with the learned potential PET-MAD-S choosing the steps (2 atoms): 160 s on 8 vCPUs (AMD EPYC).", "single points of a molecule in VASP, in rev-vdW-DF2, optB88-vdW, BEEF-vdW (2 atoms): 206 s on 8 vCPUs (AMD EPYC).", "single points of a molecule in VASP, in r²SCAN+rVV10 (2 atoms): 183 s on 8 vCPUs (AMD EPYC).", "search over packings with the learned potential PET-MAD-S and D3, 2 runs (44 to 52 atoms): 257 to 267 s each on 16 vCPUs (AMD EPYC, Intel Xeon).", "rev-vdW-DF2 relaxation in VASP, with the learned potential PET-MAD-S choosing the steps, 10 runs (16 to 44 atoms): 381 to 1,381 s each on 16 vCPUs (AMD EPYC, Intel Xeon).", "single points in VASP, in rev-vdW-DF2, optB88-vdW, BEEF-vdW, 5 runs (16 to 44 atoms): 903 to 2,174 s each on 16 vCPUs (AMD EPYC).", "single points in VASP, in r²SCAN+rVV10, 6 runs (16 to 96 atoms): 1,543 to 5,271 s each on 32 vCPUs (AMD EPYC).", "single points in VASP, in rev-vdW-DF2, with spin (44 atoms): 692 s on 16 vCPUs (Intel Xeon).", "search over packings with the learned potential PET-MAD-S and D3 (96 atoms): 469 s on 32 vCPUs (AMD EPYC).", "rev-vdW-DF2 relaxation in VASP, with the learned potential PET-MAD-S choosing the steps, 6 runs (52 to 96 atoms): 523 to 1,721 s each on 32 vCPUs (AMD EPYC, Intel Xeon).", "single points in VASP, in rev-vdW-DF2, optB88-vdW, BEEF-vdW, 3 runs (52 to 96 atoms): 1,689 to 3,638 s each on 32 vCPUs (AMD EPYC).", "single points in VASP, in rev-vdW-DF2, with spin, 2 runs (52 to 96 atoms): 641 to 812 s each on 32 vCPUs (AMD EPYC)."]}